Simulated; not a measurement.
{"series": "Adsorption of the hydrides of C, N, O and F on amorphous SiO₂ with 2.1 OSiMe₃ and 2.1 OH per nm², beyond DFT", "what_changes": "the element", "about": "These values are gathered from the members' own records, and the series may have further members that aren't given here. A pair of members is compared in the methods that have both. The methods disagree on it if two put it in opposite orders, each by more than any stated margin, and it's otherwise too close to tell if one is within that margin. Signs are counted likewise. A percentage is null where the mean size is within the margin. Agreement between methods doesn't show that they're right.", "quantities": [{"quantity": "adsorption energy, in eV", "methods_and_checks": ["Plane-wave PAW DFT, with one adsorbate in a periodic slab's cell. A learned potential proposed the poses, r²SCAN+rVV10 relaxed the best, and the other functionals took its lowest structure, which they relaxed again on metals and left as it was elsewhere, so another form may be lower in them. Each value is for the lowest structure found in which the adsorbate stays whole, counted from the clean slab and the free adsorbate, and is negative for binding. A member that reacted in every start, or in effect in its lowest structure, is missing. Reactions weren't searched for and no barrier was calculated, so a member with no remark on a lower product may be only metastable too. Members can also differ in their cell, as each one's coverage shows, and unlike surfaces in their slab's thickness and in how fully they're ended. The methods beyond DFT are single points on r²SCAN+rVV10's structures. The RPA takes the whole slab and PBEsol's orbitals, and rSE adds renormalised single excitations. A CCSD(T)-corrected value is RPA+rSE's on the slab, or failing that r²SCAN+rVV10's, plus CCSD(T)'s difference from it on a capped cluster."], "members": [{"member": "NH3", "note": "0.7 per nm²; hydrogen-bonded, reaching below the outermost atoms; counted from a metastable form of the clean slab; in r²SCAN+rVV10 its class is unchecked against measurements; its own record has a doubt; in CCSD(T) its class is unchecked against measurements", "CCSD(T)-corrected": -0.61, "RPA+rSE": -0.64, "RPA": -0.52, "r²SCAN+rVV10": -0.69, "rev-vdW-DF2": -0.6, "RPBE-D3": -0.6, "HSE06-D3": -0.64, "ωB97M-V": -0.66}, {"member": "H2O", "note": "0.7 per nm²; hydrogen-bonded, reaching below the outermost atoms; counted from a metastable form of the clean slab; in r²SCAN+rVV10 its class is unchecked against measurements; its own record has a doubt; in CCSD(T) its class is unchecked against measurements", "CCSD(T)-corrected": -0.56, "RPA+rSE": -0.57, "RPA": -0.48, "r²SCAN+rVV10": -0.61, "rev-vdW-DF2": -0.54, "RPBE-D3": -0.49, "HSE06-D3": -0.57, "ωB97M-V": -0.6}, {"member": "HF", "note": "0.7 per nm²; hydrogen-bonded, reaching below the outermost atoms; counted from a metastable form of the clean slab; in r²SCAN+rVV10 its class is unchecked against measurements; its own record has a doubt; in CCSD(T) its class is unchecked against measurements", "CCSD(T)-corrected": -0.5, "RPA+rSE": -0.54, "RPA": -0.43, "r²SCAN+rVV10": -0.58, "rev-vdW-DF2": -0.52, "RPBE-D3": -0.43, "HSE06-D3": -0.53, "ωB97M-V": -0.53}], "agreement": {"margin": 0.05, "all methods": {"on_each_member's_sign": {"agree": 3, "disagree": 0}, "on_each_pair's_order": {"agree": 1, "disagree": 0, "too_close_to_tell": 2}}, "RPA+rSE against CCSD(T)-corrected": {"on_each_member's_sign": {"agree": 3, "disagree": 0}, "on_each_pair's_order": {"agree": 1, "disagree": 0, "too_close_to_tell": 2}, "mean_difference": -0.0267, "mean_absolute_difference_as_percent_of_the_mean_size": 4.8, "mean_absolute_difference_in_changes_between_members_as_percent_of_their_mean_size": 27.3}, "RPA against CCSD(T)-corrected": {"on_each_member's_sign": {"agree": 3, "disagree": 0}, "on_each_pair's_order": {"agree": 1, "disagree": 0, "too_close_to_tell": 2}, "mean_difference": 0.08, "mean_absolute_difference_as_percent_of_the_mean_size": 14.4, "mean_absolute_difference_in_changes_between_members_as_percent_of_their_mean_size": 18.2}, "r²SCAN+rVV10 against CCSD(T)-corrected": {"on_each_member's_sign": {"agree": 3, "disagree": 0}, "on_each_pair's_order": {"agree": 1, "disagree": 0, "too_close_to_tell": 2}, "mean_difference": -0.07, "mean_absolute_difference_as_percent_of_the_mean_size": 12.6, "mean_absolute_difference_in_changes_between_members_as_percent_of_their_mean_size": 27.3}, "rev-vdW-DF2 against CCSD(T)-corrected": {"on_each_member's_sign": {"agree": 3, "disagree": 0}, "on_each_pair's_order": {"agree": 1, "disagree": 0, "too_close_to_tell": 2}, "mean_difference": 0.00333, "mean_absolute_difference_as_percent_of_the_mean_size": 3.0, "mean_absolute_difference_in_changes_between_members_as_percent_of_their_mean_size": 36.4}, "RPBE-D3 against CCSD(T)-corrected": {"on_each_member's_sign": {"agree": 3, "disagree": 0}, "on_each_pair's_order": {"agree": 2, "disagree": 0, "too_close_to_tell": 1}, "mean_difference": 0.05, "mean_absolute_difference_as_percent_of_the_mean_size": 9.0, "mean_absolute_difference_in_changes_between_members_as_percent_of_their_mean_size": 54.5}, "HSE06-D3 against CCSD(T)-corrected": {"on_each_member's_sign": {"agree": 3, "disagree": 0}, "on_each_pair's_order": {"agree": 1, "disagree": 0, "too_close_to_tell": 2}, "mean_difference": -0.0233, "mean_absolute_difference_as_percent_of_the_mean_size": 4.2, "mean_absolute_difference_in_changes_between_members_as_percent_of_their_mean_size": 18.2}, "ωB97M-V against CCSD(T)-corrected": {"on_each_member's_sign": {"agree": 3, "disagree": 0}, "on_each_pair's_order": {"agree": 2, "disagree": 0, "too_close_to_tell": 1}, "mean_difference": -0.04, "mean_absolute_difference_as_percent_of_the_mean_size": 7.2, "mean_absolute_difference_in_changes_between_members_as_percent_of_their_mean_size": 18.2}}}]}